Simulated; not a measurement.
{"series": "OH replaced by Cl, on a rearranged form of amorphous SiO₂ with OH", "what_changes": "the coverage", "about": "These values are gathered from the members' own records, and the series may have further members that aren't given here. A pair of members is compared in the methods that have both. The methods disagree on it if two put it in opposite orders, each by more than any stated margin, and it's otherwise too close to tell if one is within that margin. Signs are counted likewise. A percentage is null where the mean size is within the margin. Agreement between methods doesn't show that they're right.", "quantities": [{"quantity": "the mean energy of OH(surface) + HCl(g) → Cl(surface) + H₂O(g), in eV", "methods_and_checks": ["r²SCAN+rVV10, on the lowest structures that a search on learned potentials and DFT's relaxations found. A mean or a change counts from the starting surface. RPBE, rev-vdW-DF2 and HSE06 are single points on the r²SCAN+rVV10 structures and lattice, and of those only rev-vdW-DF2 has dispersion. The cell keeps the untreated lattice, so a modified layer can be strained. Energies have no zero-point, thermal or spin–orbit terms, and none is a barrier. These values haven't been checked against measurements. The starting surface is a rearranged form, which a search with nothing added found below the surface as it was first made."], "members": [{"member": "0.7 per nm²", "note": "The added atoms lie on the surface, and break none of its back bonds.", "r²SCAN+rVV10": 0.2, "RPBE": 0.14, "rev-vdW-DF2": 0.18, "HSE06": 0.19}, {"member": "1.4 per nm²", "note": "The added atoms lie on the surface, and break none of its back bonds.", "r²SCAN+rVV10": 0.19, "RPBE": 0.12, "rev-vdW-DF2": 0.17, "HSE06": 0.18}, {"member": "2.8 per nm²", "note": "Back bonds broken in the cell, besides those of the atoms that were exchanged: 2. Added atoms that lie beneath a neighbour: 0. Atoms other than H, N, O, S and halogens that lie over 1.2 Å from the starting places that they best match: 3 Si (up to 2.0 Å; 1 lifted by over 1.5 Å, and at most 1.7). New bonds among the surface's own atoms: 1 Si–O. New bonds to the starting surface's terminal groups aren't counted, though those can take part.", "r²SCAN+rVV10": 0.21, "RPBE": 0.16, "rev-vdW-DF2": 0.19, "HSE06": 0.2}, {"member": "4.1 per nm²", "note": "Back bonds broken in the cell, besides those of the atoms that were exchanged: 1. Added atoms that lie beneath a neighbour: 0. Atoms other than H, N, O, S and halogens that lie over 1.2 Å from the starting places that they best match: 3 Si (up to 1.8 Å). New bonds among the surface's own atoms: 1 Si–O. New bonds to the starting surface's terminal groups aren't counted, though those can take part.", "r²SCAN+rVV10": 0.23, "RPBE": 0.21, "rev-vdW-DF2": 0.21, "HSE06": 0.23}], "agreement": {"margin": 0.03, "all methods": {"on_each_member's_sign": {"agree": 4, "disagree": 0}, "on_each_pair's_order": {"agree": 1, "disagree": 0, "too_close_to_tell": 5}}, "RPBE against r²SCAN+rVV10": {"on_each_member's_sign": {"agree": 4, "disagree": 0}, "on_each_pair's_order": {"agree": 1, "disagree": 0, "too_close_to_tell": 5}, "mean_difference": -0.05, "mean_absolute_difference_as_percent_of_the_mean_size": 24.1, "mean_absolute_difference_in_changes_between_members_as_percent_of_their_mean_size": null}, "rev-vdW-DF2 against r²SCAN+rVV10": {"on_each_member's_sign": {"agree": 4, "disagree": 0}, "on_each_pair's_order": {"agree": 1, "disagree": 0, "too_close_to_tell": 5}, "mean_difference": -0.02, "mean_absolute_difference_as_percent_of_the_mean_size": 9.6, "mean_absolute_difference_in_changes_between_members_as_percent_of_their_mean_size": null}, "HSE06 against r²SCAN+rVV10": {"on_each_member's_sign": {"agree": 4, "disagree": 0}, "on_each_pair's_order": {"agree": 1, "disagree": 0, "too_close_to_tell": 5}, "mean_difference": -0.0075, "mean_absolute_difference_as_percent_of_the_mean_size": 3.6, "mean_absolute_difference_in_changes_between_members_as_percent_of_their_mean_size": null}}}, {"quantity": "the rise of the vacuum level over the slab's inside, in eV", "methods_and_checks": [{"for": ["0.7 per nm²", "1.4 per nm²"], "about": "r²SCAN+rVV10, on the lowest structures that a search on learned potentials and DFT's relaxations found. A mean or a change counts from the starting surface. RPBE, rev-vdW-DF2 and HSE06 are single points on the r²SCAN+rVV10 structures and lattice, and of those only rev-vdW-DF2 has dispersion. The cell keeps the untreated lattice, so a modified layer can be strained. Energies have no zero-point, thermal or spin–orbit terms, and none is a barrier. These values haven't been checked against measurements. The starting surface is a rearranged form, which a search with nothing added found below the surface as it was first made."}, {"for": ["2.8 per nm²", "4.1 per nm²"], "about": "r²SCAN+rVV10, on the lowest structures that a search on learned potentials and DFT's relaxations found. A mean or a change counts from the starting surface. RPBE, rev-vdW-DF2 and HSE06 are single points on the r²SCAN+rVV10 structures and lattice, and of those only rev-vdW-DF2 has dispersion. The cell keeps the untreated lattice, so a modified layer can be strained. Energies have no zero-point, thermal or spin–orbit terms, and none is a barrier. These values haven't been checked against measurements. The starting surface is a rearranged form, which a search with nothing added found below the surface as it was first made. A rebuilt layer's shift of levels depends on the structure that its search ended in, which all the methods share. In 76 such layers a second search moved it by a mean 22% (0.24 eV) in r²SCAN+rVV10, and by up to 2 eV, with a change of sign. It moved 78 plain overlayers' shifts by a mean 4%, and seven of those by 0.05 to 0.5 eV."}], "members": [{"member": "0.7 per nm²", "r²SCAN+rVV10": 0.11, "RPBE": 0.11, "rev-vdW-DF2": 0.1, "HSE06": 0.11}, {"member": "1.4 per nm²", "r²SCAN+rVV10": 0.28, "RPBE": 0.28, "rev-vdW-DF2": 0.27, "HSE06": 0.27}, {"member": "2.8 per nm²", "r²SCAN+rVV10": 0.77, "RPBE": 0.75, "rev-vdW-DF2": 0.74, "HSE06": 0.76}, {"member": "4.1 per nm²", "r²SCAN+rVV10": 0.65, "RPBE": 0.64, "rev-vdW-DF2": 0.61, "HSE06": 0.64}], "agreement": {"margin": 0.03, "all methods": {"on_each_member's_sign": {"agree": 4, "disagree": 0}, "on_each_pair's_order": {"agree": 6, "disagree": 0}}, "RPBE against r²SCAN+rVV10": {"on_each_member's_sign": {"agree": 4, "disagree": 0}, "on_each_pair's_order": {"agree": 6, "disagree": 0}, "mean_difference": -0.0075, "mean_absolute_difference_as_percent_of_the_mean_size": 1.7, "mean_absolute_difference_in_changes_between_members_as_percent_of_their_mean_size": 3.0}, "rev-vdW-DF2 against r²SCAN+rVV10": {"on_each_member's_sign": {"agree": 4, "disagree": 0}, "on_each_pair's_order": {"agree": 6, "disagree": 0}, "mean_difference": -0.0225, "mean_absolute_difference_as_percent_of_the_mean_size": 5.0, "mean_absolute_difference_in_changes_between_members_as_percent_of_their_mean_size": 4.7}, "HSE06 against r²SCAN+rVV10": {"on_each_member's_sign": {"agree": 4, "disagree": 0}, "on_each_pair's_order": {"agree": 6, "disagree": 0}, "mean_difference": -0.0075, "mean_absolute_difference_as_percent_of_the_mean_size": 1.7, "mean_absolute_difference_in_changes_between_members_as_percent_of_their_mean_size": 1.3}}}]}